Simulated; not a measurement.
{"series": "added HCl (1/6 for each (1×1) cell), on bare (10-10) faces of the class: nitride", "what_changes": "the material, and with it the slab's cell and thickness", "about": "These values are gathered from the members' own records, and the series may have further members that aren't given here. A pair of members is compared in the methods that have both. The methods disagree on it if two put it in opposite orders, each by more than any stated margin, and it's otherwise too close to tell if one is within that margin. Signs are counted likewise. A percentage is null where the mean size is within the margin. Agreement between methods doesn't show that they're right.", "quantities": [{"quantity": "the mean energy of HCl(g) → HCl(surface, split or whole), in eV", "methods_and_checks": ["r²SCAN+rVV10, on the lowest structures that a search on learned potentials and DFT's relaxations found. A mean or a change counts from the starting surface. RPBE, rev-vdW-DF2 and HSE06 are single points on the r²SCAN+rVV10 structures and lattice, and of those only rev-vdW-DF2 has dispersion. The cell keeps the untreated lattice, so a modified layer can be strained. Energies have no zero-point, thermal or spin–orbit terms, and none is a barrier. These values haven't been checked against measurements."], "members": [{"member": "bare AlN(10-10), at 1.1 per nm²", "note": "The added atoms lie on the surface, and break none of its back bonds. Still whole: 0 of the 1 HCl.", "r²SCAN+rVV10": -3.5, "RPBE": -2.87, "rev-vdW-DF2": -3.23, "HSE06": -3.27}, {"member": "bare GaN(10-10), at 1.0 per nm²", "note": "The added atoms lie on the surface, and break none of its back bonds. Still whole: 0 of the 1 HCl.", "r²SCAN+rVV10": -3.15, "RPBE": -2.5, "rev-vdW-DF2": -2.87, "HSE06": -2.95}], "agreement": {"margin": 0.03, "all methods": {"on_each_member's_sign": {"agree": 2, "disagree": 0}, "on_each_pair's_order": {"agree": 1, "disagree": 0}}, "RPBE against r²SCAN+rVV10": {"on_each_member's_sign": {"agree": 2, "disagree": 0}, "on_each_pair's_order": {"agree": 1, "disagree": 0}, "mean_difference": 0.64, "mean_absolute_difference_as_percent_of_the_mean_size": 19.2, "mean_absolute_difference_in_changes_between_members_as_percent_of_their_mean_size": 5.7}, "rev-vdW-DF2 against r²SCAN+rVV10": {"on_each_member's_sign": {"agree": 2, "disagree": 0}, "on_each_pair's_order": {"agree": 1, "disagree": 0}, "mean_difference": 0.275, "mean_absolute_difference_as_percent_of_the_mean_size": 8.3, "mean_absolute_difference_in_changes_between_members_as_percent_of_their_mean_size": 2.9}, "HSE06 against r²SCAN+rVV10": {"on_each_member's_sign": {"agree": 2, "disagree": 0}, "on_each_pair's_order": {"agree": 1, "disagree": 0}, "mean_difference": 0.215, "mean_absolute_difference_as_percent_of_the_mean_size": 6.5, "mean_absolute_difference_in_changes_between_members_as_percent_of_their_mean_size": 8.6}}}, {"quantity": "the rise of the vacuum level over the slab's inside, in eV", "methods_and_checks": ["r²SCAN+rVV10, on the lowest structures that a search on learned potentials and DFT's relaxations found. A mean or a change counts from the starting surface. RPBE, rev-vdW-DF2 and HSE06 are single points on the r²SCAN+rVV10 structures and lattice, and of those only rev-vdW-DF2 has dispersion. The cell keeps the untreated lattice, so a modified layer can be strained. Energies have no zero-point, thermal or spin–orbit terms, and none is a barrier. These values haven't been checked against measurements."], "members": [{"member": "bare AlN(10-10), at 1.1 per nm²", "r²SCAN+rVV10": 0.57, "RPBE": 0.57, "rev-vdW-DF2": 0.53, "HSE06": 0.6}, {"member": "bare GaN(10-10), at 1.0 per nm²", "r²SCAN+rVV10": 0.45, "RPBE": 0.47, "rev-vdW-DF2": 0.42, "HSE06": 0.5}], "agreement": {"margin": 0.03, "all methods": {"on_each_member's_sign": {"agree": 2, "disagree": 0}, "on_each_pair's_order": {"agree": 1, "disagree": 0}}, "RPBE against r²SCAN+rVV10": {"on_each_member's_sign": {"agree": 2, "disagree": 0}, "on_each_pair's_order": {"agree": 1, "disagree": 0}, "mean_difference": 0.01, "mean_absolute_difference_as_percent_of_the_mean_size": 2.0, "mean_absolute_difference_in_changes_between_members_as_percent_of_their_mean_size": 16.7}, "rev-vdW-DF2 against r²SCAN+rVV10": {"on_each_member's_sign": {"agree": 2, "disagree": 0}, "on_each_pair's_order": {"agree": 1, "disagree": 0}, "mean_difference": -0.035, "mean_absolute_difference_as_percent_of_the_mean_size": 6.9, "mean_absolute_difference_in_changes_between_members_as_percent_of_their_mean_size": 8.3}, "HSE06 against r²SCAN+rVV10": {"on_each_member's_sign": {"agree": 2, "disagree": 0}, "on_each_pair's_order": {"agree": 1, "disagree": 0}, "mean_difference": 0.04, "mean_absolute_difference_as_percent_of_the_mean_size": 7.8, "mean_absolute_difference_in_changes_between_members_as_percent_of_their_mean_size": 16.7}}}]}